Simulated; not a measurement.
{"property": "how strain changes a point defect's energies", "host": "monoclinic HfO2", "formula": "HfO2", "defect": "Re on a site of Hf", "symbol": "Re_Hf", "method": "Plane-wave PAW DFT, in a supercell of 144 sites with one k-point away from Γ, Gaussian smearing of 0.01 eV and no symmetry, at 0 K and without vibrations, dispersion or spin–orbit coupling. Each charge starts from its own lowest site, structure and spin, which a search of many sites, rebonded shapes and random moves had found in r²SCAN and HSE06, without strain. HSE06 relaxed the atoms to 0.005 eV/Å without strain, and to 0.01 at each strain of the series. DD-r²SCAN and r²SCAN each moved the atoms again, without strain. Each method has its own lattice and elastic constants, and its cutoff's middle is 510 eV in HSE06, 570 eV in DD-r²SCAN and 570 eV in r²SCAN. DD-r²SCAN is a dielectric-dependent global hybrid on r²SCAN, whose 22.0% of exact exchange is the inverse of r²SCAN's optical permittivity. Each relaxed cell was searched for lower electronic states, with an open shell's net spin held. A strained one starts from the unstrained structure and magnetic order, so another form may come lower under strain. Dipoles come from the stress less the perfect supercell's, averaged over the defect's own symmetry. Charged formation energies have Kumagai and Oba's correction, with r²SCAN's static permittivity and its slope in the strain. Their dipoles take the band edge's own slope, in place of the program's estimated offset.", "known_error": "Against measurements, and as a share of their mean size, HSE06 missed the volumes of 12 dopants in Si, Ge, GaAs and diamond by 20% on average, the pressure shifts of 16 levels in Si, Ge, GaAs and InP by 19%, and the traceless dipoles of 6 defects in Si and diamond by 26%, with every clear sign right. Most of those levels' shifts are largely the band's own. No other host was checked, and so no oxide or nitride.", "definitions": "Strain and stress are positive in tension. The conventional cell's a lies along x and its b in the plane of x and y, and tensors are listed as xx, yy, zz, yz, xz and xy. The elastic dipole is minus the formation energy's slope in the strain, with the atoms' chemical potentials fixed. The relaxation volume is that energy's slope in the pressure, where 1 Å³ is 6.24 meV/GPa. It's the crystal's change of volume at a fixed number of sites. An atom's listed neighbours are only its nearest, and may leave out bonds that are over about a tenth longer. A charged defect's values depend on where its electrons go, and have the Fermi level tied to the valence band's top unless they name the conduction band. Where a strain splits either edge, dipoles and slopes take its mean, while the series takes the highest valence state and the lowest conduction one. Under biaxial strain the crystal is a film on the named plane with a free face, and under uniaxial stress a bar along the named direction with free sides, both by linear elasticity. The values hold only for the printed form and its copies under the host's symmetry. Any form on an unlike site or along an unlike bond wasn't strained, though it can lie close in energy and have slopes of the other sign.", "notes": ["By the search it can also take the charge -5, -4, +2 and +3, at which it wasn't strained.", "All the methods share a supercell and k-point that needn't have the host's symmetry. Where an unpaired electron has nearly equal orbitals to choose from, that can pick one or turn the dipole."], "host_crystal": {"space_group": "P2_1/c", "a_b_c_Å": {"HSE06": [5.127, 5.174, 5.302], "DD-r²SCAN": [5.102, 5.164, 5.274], "r²SCAN": [5.113, 5.182, 5.295]}, "β_in_HSE06_degrees": 99.6, "volume_per_atom_Å3": {"HSE06": 11.56, "DD-r²SCAN": 11.42, "r²SCAN": 11.53}, "bulk_modulus_GPa": {"HSE06": 209, "DD-r²SCAN": 202, "r²SCAN": 195}, "elastic_constants_in_HSE06_GPa": {"C11": 358, "C12": 180, "C13": 107, "C15": 45, "C22": 421, "C23": 174, "C25": -9, "C33": 305, "C35": 2, "C44": 97, "C46": -11, "C55": 101, "C66": 141}, "band_gap_eV": {"HSE06": 5.72, "DD-r²SCAN": 6.59, "r²SCAN": 4.59}, "gap_under_pressure_meV_per_GPa": {"HSE06": 0.4, "DD-r²SCAN": 7.8, "r²SCAN": 5.4}, "dipole_to_add_per_unit_charge_for_the_conduction_band_in_HSE06_eV": [0.9, 1.7, -2.1, 0.0, -2.7, 0.0]}, "states": [{"charge": 1, "net_spin_μB": 2, "structure_in_HSE06": {"point_group_within_0.04_Å": "1", "in_words": "One Re has 7 O at 1.94 to 2.12 Å, and lies on a site of Hf, which in the perfect crystal has 7 neighbours at a mean 2.15 Å. The largest moments, in μB, are 1.52 on Re and 0.10 on O.", "nearest_atoms_Å": ["Re 0.00 0.00 0.00", "O 1.61 -1.06 0.22", "O 1.18 1.42 -0.74", "O 0.74 0.66 1.73", "O -1.51 1.07 0.91", "O -0.58 -1.42 -1.40", "O -1.06 0.97 -1.56", "O -1.01 -1.48 1.13"]}, "Bader_charges_and_volumes_in_HSE06": "Re +2.66 e and 10.4 Å³; the perfect host's Hf +2.77 e and 9.8 Å³; the perfect host's O -1.39 e and 12.5 Å³", "elastic_dipole_eV": {"HSE06": [-9.3, -6.8, -5.5, 0.9, -0.8, -1.1], "DD-r²SCAN": [-9.7, -6.8, -6.2, 0.9, -0.7, -1.0], "r²SCAN": [-8.7, -5.9, -5.5, 0.8, -0.7, -1.0]}, "relaxation_volume_Å3": {"HSE06": -5.4, "DD-r²SCAN": -6.0, "r²SCAN": -5.5}, "relaxation_volume_with_the_Fermi_level_at_the_conduction_band_Å3": {"HSE06": -5.4, "DD-r²SCAN": -4.7, "r²SCAN": -4.6}, "slopes_of_the_formation_energy": {"meV_per_%_of_biaxial_strain": {"(0 0 1)": {"HSE06": 109, "DD-r²SCAN": 104, "r²SCAN": 92}}, "meV_per_%_of_strain_under_uniaxial_stress": {"[1 0 0]": {"HSE06": 56, "DD-r²SCAN": 62, "r²SCAN": 55}}}}, {"charge": 0, "net_spin_μB": 3, "structure_in_HSE06": {"point_group_within_0.04_Å": "1", "in_words": "One Re has 6 O at 1.96 to 2.14 Å, and lies 0.23 Å from a site of Hf, which in the perfect crystal has 7 neighbours at a mean 2.15 Å. The largest moments, in μB, are 2.33 on Re and 0.11 on O.", "nearest_atoms_Å": ["Re 0.00 0.00 0.00", "O 1.67 1.01 0.10", "O 0.70 -0.77 1.69", "O 1.03 -1.50 -0.90", "O -1.11 1.43 1.01", "O -1.61 -1.17 0.73", "O -0.73 1.26 -1.57"]}, "Bader_charges_and_volumes_in_HSE06": "Re +2.33 e and 11.7 Å³", "elastic_dipole_eV": {"HSE06": [-0.3, -5.1, 1.0, 0.6, 2.3, 4.3], "DD-r²SCAN": [0.2, -5.1, 1.6, 0.6, 2.1, 4.4], "r²SCAN": [0.3, -4.6, 1.6, 0.6, 2.0, 4.2]}, "relaxation_volume_Å3": {"HSE06": -0.5, "DD-r²SCAN": 0.1, "r²SCAN": 0.2}, "slopes_of_the_formation_energy": {"meV_per_%_of_biaxial_strain": {"(0 0 1)": {"HSE06": 71, "DD-r²SCAN": 70, "r²SCAN": 64}}, "meV_per_%_of_strain_under_uniaxial_stress": {"[1 0 0]": {"HSE06": -4, "DD-r²SCAN": -11, "r²SCAN": -10}}}}, {"charge": -1, "net_spin_μB": 2, "structure_in_HSE06": {"point_group_within_0.04_Å": "1", "in_words": "One Re has 6 O at 2.01 to 2.22 Å, and lies 0.21 Å from a site of Hf, which in the perfect crystal has 7 neighbours at a mean 2.15 Å. The largest moments, in μB, are 1.62 on Re.", "nearest_atoms_Å": ["Re 0.00 0.00 0.00", "O 0.71 -0.75 1.73", "O 1.74 1.04 0.11", "O 1.11 -1.51 -0.93", "O -1.12 1.50 1.04", "O -0.70 1.33 -1.61", "O -1.69 -1.19 0.81"]}, "Bader_charges_and_volumes_in_HSE06": "Re +1.88 e and 13.3 Å³", "elastic_dipole_eV": {"HSE06": [4.7, -3.6, 1.0, 0.5, 0.3, 3.2], "DD-r²SCAN": [6.0, -3.4, 3.0, 0.7, 0.0, 3.0], "r²SCAN": [5.1, -3.5, 2.4, 0.7, -0.1, 2.9]}, "relaxation_volume_Å3": {"HSE06": 1.4, "DD-r²SCAN": 3.1, "r²SCAN": 2.6}, "relaxation_volume_with_the_Fermi_level_at_the_conduction_band_Å3": {"HSE06": 1.4, "DD-r²SCAN": 1.9, "r²SCAN": 1.7}, "slopes_of_the_formation_energy": {"meV_per_%_of_biaxial_strain": {"(0 0 1)": {"HSE06": 0, "DD-r²SCAN": 3, "r²SCAN": 6}}, "meV_per_%_of_strain_under_uniaxial_stress": {"[1 0 0]": {"HSE06": -58, "DD-r²SCAN": -72, "r²SCAN": -64}}}}], "levels": [{"transition": "(+1/0)", "above_the_valence_band_eV": {"HSE06": 2.95, "DD-r²SCAN": 3.31, "r²SCAN": 2.39}, "growth_of_its_distance_from_the_valence_band_meV_per_GPa": {"HSE06": 31, "DD-r²SCAN": 38, "r²SCAN": 35}, "growth_of_its_distance_from_the_conduction_band_meV_per_GPa": {"HSE06": -30, "DD-r²SCAN": -30, "r²SCAN": -30}}, {"transition": "(0/-1)", "above_the_valence_band_eV": {"HSE06": 4.65, "DD-r²SCAN": 5.19, "r²SCAN": 3.93}, "growth_of_its_distance_from_the_valence_band_meV_per_GPa": {"HSE06": 12, "DD-r²SCAN": 19, "r²SCAN": 15}, "growth_of_its_distance_from_the_conduction_band_meV_per_GPa": {"HSE06": -12, "DD-r²SCAN": -11, "r²SCAN": -10}}], "agreement_of_the_methods": "Each of the defect's volumes and slopes has 3 methods. Of the 13 that aren't close to zero, they agree on every sign, and their range is a median 17% of the largest size. They agree on the order of the charges' volumes.", "series_in_HSE06": {"hydrostatic_pressure": {"volume_change_%": [-1.5, 0.0, 1.5], "pressure_GPa": [3.05, 0.0, -3.16], "band_gap_eV": [5.732, 5.718, 5.723], "charge_+1": {"change_in_formation_energy_meV": [-110, 0, 99], "the_same_at_the_conduction_band_meV": [-96, 0, 103], "mean_distance_from_Re_to_its_7_nearest_O_Å": [2.036, 2.044, 2.052]}, "charge_0": {"change_in_formation_energy_meV": [-6, 0, 12], "mean_distance_from_Re_to_its_6_nearest_O_Å": [2.045, 2.051, 2.057]}, "charge_-1": {"change_in_formation_energy_meV": [41, 0, -18], "mean_distance_from_Re_to_its_6_nearest_O_Å": [2.108, 2.116, 2.125]}, "(+1/0)_above_the_valence_band_eV": [3.056, 2.952, 2.866], "(0/-1)_above_the_valence_band_eV": [4.695, 4.648, 4.618]}, "biaxial_strain_on_(0 0 1)": {"strain_%": [-2.0, -1.0, 0.0, 1.0, 2.0], "stress_GPa": [-8.91, -4.41, 0.0, 4.24, 8.28], "volume_change_per_unit_strain": 1.08, "band_gap_eV": [5.882, 5.782, 5.718, 5.67, 5.63], "rise_of_the_valence_top_beyond_its_mean_slope_meV": [-37, -8, 0, -7, -28], "charge_+1": {"change_in_formation_energy_meV": [-271, -120, 0, 96, 170], "the_same_at_the_conduction_band_meV": [-107, -56, 0, 47, 82], "mean_distance_from_Re_to_its_7_nearest_O_Å": [2.032, 2.038, 2.044, 2.05, 2.056]}, "charge_0": {"change_in_formation_energy_meV": [-156, -75, 0, 66, 124], "mean_distance_from_Re_to_its_6_nearest_O_Å": [2.033, 2.042, 2.051, 2.059, 2.067]}, "charge_-1": {"change_in_formation_energy_meV": [2, -1, 0, 0, -1], "mean_distance_from_Re_to_its_6_nearest_O_Å": [2.093, 2.105, 2.116, 2.127, 2.137]}, "(+1/0)_above_the_valence_band_eV": [3.067, 2.997, 2.952, 2.923, 2.906], "(0/-1)_above_the_valence_band_eV": [4.807, 4.722, 4.648, 4.582, 4.523]}, "uniaxial_stress_along_[1 0 0]": {"strain_%": [-1.0, 0.0, 1.0], "stress_GPa": [-2.48, 0.0, 2.59], "volume_change_per_unit_strain": 0.49, "band_gap_eV": [5.737, 5.718, 5.7], "charge_+1": {"change_in_formation_energy_meV": [-56, 0, 55], "the_same_at_the_conduction_band_meV": [-37, 0, 37], "mean_distance_from_Re_to_its_7_nearest_O_Å": [2.042, 2.044, 2.046]}, "charge_0": {"change_in_formation_energy_meV": [5, 0, -4], "mean_distance_from_Re_to_its_6_nearest_O_Å": [2.049, 2.051, 2.053]}, "charge_-1": {"change_in_formation_energy_meV": [58, 0, -58], "mean_distance_from_Re_to_its_6_nearest_O_Å": [2.113, 2.116, 2.119]}, "(+1/0)_above_the_valence_band_eV": [3.014, 2.952, 2.893], "(0/-1)_above_the_valence_band_eV": [4.701, 4.648, 4.594]}}, "run_times": ["HSE06 relaxation and search for lower states of the perfect supercell, in the DFT code (144 atoms): 42 s on one H200.", "HSE06 relaxation and search for lower states, in the DFT code, 3 runs (144 atoms): 1,256 to 3,525 s each on 16 vCPUs (AMD EPYC, Intel Xeon).", "HSE06 relaxations and searches for lower states under strain of the perfect supercell, in the DFT code, 2 runs (144 atoms): 76 to 92 s each on one H200.", "HSE06 relaxations and searches for lower states under strain of the perfect supercell, in the DFT code (144 atoms): 138 s on one H100.", "HSE06 relaxations and searches for lower states under strain, in the DFT code, 3 runs (144 atoms): 14,080 to 29,016 s each on 16 vCPUs (Intel Xeon).", "DD-r²SCAN relaxation and search for lower states of the perfect supercell, in the DFT code (144 atoms): 56 s on one H200.", "DD-r²SCAN relaxation and search for lower states, in the DFT code, 3 runs (144 atoms): 47 to 103 s each on one H100.", "r²SCAN relaxation and search for lower states of the perfect supercell, in the DFT code (144 atoms): 178 s on 16 vCPUs (AMD EPYC).", "r²SCAN relaxation and search for lower states, in the DFT code, 3 runs (144 atoms): 627 to 1,108 s each on 16 vCPUs (Intel Xeon)."]}